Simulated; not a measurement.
{"material": "amorphous Ga₁₅Te₇₃.₁S₁₁.₉", "family": "chalcogenide glasses", "design": {"Ge": 0, "As": 0, "Sb": 0, "Si": 0, "Ga": 15, "chalcogens": {"Te": 86, "S": 14}}, "nominal_atomic_percent": {"Ga": 15, "Te": 73.1, "S": 11.9}, "method": "One small cell of this glass, which a learned potential quenched from the melt. r²SCAN-D3 in the DFT code relaxed the atoms without spin, in a cell whose volume the potential had set, and HSE06 was run on the result. A gap lies between a cell's highest filled and lowest empty levels at Γ. The gap without tail states leaves about four orbitals per hundred atoms out of each band. The formation energy is from the elements' crystals, with no correction. The quench is many orders of magnitude faster than any real melt's, and the glass has no hydrogen or pores, so a deposited film may be denser or lighter. This composition may crystallise or unmix when it is really melted. In tests r²SCAN-D3 lowered the potential's resting cells by 20 to 75 meV/atom, so the potential's structures are approximate.", "check_against_measurements": "None of these values has been checked against measurements.", "atoms_in_the_cell": {"Ga": 12, "S": 9, "Te": 58}, "shows_crystalline_order": false, "formation_energy_ev_per_atom": -0.109, "r2scan_gap_ev": 0.289, "r2scan_gap_without_tail_states_ev": 0.973, "hse06_gap_ev": 0.404, "hse06_gap_without_tail_states_ev": 1.288, "relaxation": {"converged": true, "steps": 36, "energy_change_ev": -3.729, "largest_force_left_ev_per_angstrom": 0.047}, "structure_from_the_learned_potential": {"cubic_cell_side_angstrom": 13.853, "positions_angstrom": {"Ga": [[3.195, 8.93, 8.185], [13.438, 3.071, 6.209], [5.035, 2.501, 12.897], [3.112, 0.265, 1.437], [11.549, 2.575, 2.675], [8.883, 0.936, 11.501], [9.442, 0.069, 1.473], [1.604, 2.445, 3.101], [1.516, 5.927, 7.514], [12.173, 6.434, 7.484], [6.396, 12.811, 13.63], [4.458, 5.32, 7.037]], "S": [[8.644, 13.208, 13.207], [3.104, 0.817, 3.64], [5.292, 0.825, 0.639], [2.858, 4.281, 8.274], [13.663, 5.391, 5.992], [11.548, 0.753, 1.339], [3.176, 7.257, 6.545], [8.937, 0.233, 9.352], [13.382, 2.084, 4.094]], "Te": [[11.259, 2.399, 7.495], [1.841, 11.71, 12.142], [1.312, 1.927, 0.547], [4.569, 4.725, 0.369], [4.487, 11.033, 7.293], [5.184, 9.218, 13.827], [9.444, 11.714, 3.102], [5.201, 3.823, 4.991], [11.529, 4.762, 1.253], [13.196, 12.712, 12.74], [11.334, 11.07, 9.204], [2.355, 11.64, 1.269], [8.626, 11.676, 9.552], [0.529, 13.223, 6.453], [9.061, 4.102, 13.319], [3.784, 8.329, 10.66], [5.277, 11.864, 11.476], [5.922, 13.496, 4.686], [0.898, 7.17, 0.101], [2.621, 4.784, 3.583], [13.387, 4.49, 10.83], [1.253, 9.001, 4.391], [2.711, 11.311, 4.167], [4.991, 0.286, 9.868], [3.156, 1.833, 11.259], [7.161, 2.973, 11.391], [5.163, 5.951, 10.842], [12.237, 9.107, 12.015], [12.231, 11.849, 3.774], [6.342, 11.075, 1.722], [7.776, 1.845, 2.453], [0.076, 6.999, 9.487], [5.609, 1.591, 6.652], [7.531, 8.772, 8.773], [10.411, 7.324, 10.911], [7.091, 5.516, 1.427], [10.318, 4.843, 8.353], [6.618, 5.875, 8.445], [11.318, 8.69, 6.535], [1.702, 4.847, 12.557], [12.984, 0.594, 10.607], [8.26, 6.25, 5.298], [10.794, 10.332, 0.239], [3.722, 7.874, 1.894], [9.215, 8.089, 0.878], [11.089, 2.282, 11.925], [0.073, 5.878, 2.444], [9.563, 2.649, 4.378], [8.109, 8.267, 12.136], [1.624, 1.886, 7.272], [11.538, 12.748, 6.944], [10.33, 7.656, 4.149], [13.137, 9.589, 2.441], [1.535, 12.426, 9.117], [6.075, 7.178, 3.557], [0.705, 9.846, 8.362], [6.524, 9.468, 6.278], [8.452, 12.721, 5.628]]}}, "structure_relaxed_by_dft": {"cubic_cell_side_angstrom": 13.853, "positions_angstrom": {"Ga": [[3.261, 9.121, 8.331], [13.4, 3.226, 6.271], [4.931, 2.4, 13.024], [3.228, 0.293, 1.677], [11.481, 2.603, 2.702], [8.899, 0.727, 11.529], [9.18, 0.076, 1.587], [1.657, 2.507, 3.169], [1.49, 6.022, 7.7], [12.091, 6.651, 7.659], [6.25, 12.572, 13.434], [4.461, 5.379, 7.316]], "S": [[8.516, 13.099, 13.288], [3.25, 1.011, 3.803], [5.317, 0.596, 0.614], [2.71, 4.228, 8.257], [13.607, 5.577, 6.222], [11.326, 0.704, 1.545], [3.225, 7.313, 6.841], [8.616, 13.824, 9.394], [13.327, 2.414, 4.094]], "Te": [[11.233, 2.474, 7.518], [1.884, 11.938, 11.948], [1.311, 1.741, 0.703], [4.683, 4.473, 0.723], [4.747, 11.13, 7.494], [5.158, 8.501, 0.156], [9.039, 11.724, 3.093], [5.085, 4.225, 4.96], [11.403, 4.757, 1.223], [13.12, 12.767, 12.57], [11.417, 11.035, 8.884], [2.753, 11.518, 1.662], [8.707, 11.438, 9.169], [0.609, 13.23, 6.023], [8.754, 4.486, 12.564], [3.771, 8.708, 10.872], [5.24, 11.85, 11.15], [6.04, 13.669, 5.049], [0.783, 7.302, 0.172], [2.465, 4.844, 4.055], [13.228, 4.795, 10.75], [1.43, 9.016, 4.586], [3.323, 11.077, 4.619], [4.979, 0.555, 9.914], [3.022, 1.878, 11.338], [6.98, 2.611, 11.32], [4.199, 6.004, 10.932], [11.975, 9.841, 11.762], [0.028, 12.268, 2.164], [6.001, 10.785, 1.482], [7.567, 1.939, 2.529], [0.078, 7.32, 9.558], [5.985, 1.899, 6.769], [8.015, 7.909, 7.661], [10.478, 7.433, 11.242], [7.341, 5.104, 1.076], [10.597, 4.888, 8.826], [6.416, 5.791, 8.963], [10.959, 8.715, 6.463], [1.64, 5.116, 12.502], [12.745, 0.56, 10.332], [8.722, 5.254, 5.157], [10.919, 10.191, 0.541], [3.792, 7.671, 2.445], [8.955, 8.238, 0.77], [11.035, 2.152, 11.869], [13.671, 5.966, 2.368], [9.431, 2.511, 4.557], [8.099, 8.578, 12.017], [1.585, 1.841, 7.124], [11.8, 13.052, 6.668], [10.522, 7.076, 4.174], [13.238, 9.605, 2.631], [1.52, 12.427, 9.191], [6.155, 6.874, 3.683], [0.794, 10.017, 7.931], [6.218, 9.151, 6.009], [8.777, 13.015, 5.467]]}}, "run_times": ["a learned potential's quench at 0.5 K/ps in LAMMPS, 4 melts to a run, 4 runs (399 to 401 atoms): 6,390 to 7,494 s each on 4 vCPUs (AMD EPYC).", "a learned potential's quench of 6 small cells in LAMMPS (81 atoms): 294 s on 4 vCPUs (AMD EPYC).", "r²SCAN-D3 relaxation, 6 runs (79 to 81 atoms): 417 to 744 s each on 16 vCPUs (AMD EPYC, Intel Xeon).", "r²SCAN-D3 single point, 6 runs (79 to 81 atoms): 9 to 40 s each on 16 vCPUs (AMD EPYC, Intel Xeon).", "HSE06 single point, 6 runs (79 to 81 atoms): 26 to 56 s each on 16 vCPUs (AMD EPYC)."]}